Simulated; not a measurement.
{"property": "segregation of a dopant, solute or vacancy to a planar fault", "host": "Al", "host_structure": "fcc", "fault": "top of the slip by 1/6[1 1 -2] on (1 1 1)", "guest": "Li on a site of Al", "series": ["Guests on sites of Al at the top of the slip by 1/6[1 1 -2] on (1 1 1) in fcc Al"], "definition": "A segregation energy is that of the cell with the guest at a site, less that with it at the reference, 10.4 Å from the fault's middle. A negative one means that the fault binds the guest. The crystal has slipped by 0.62 of the vector, where its energy is highest, so a negative one lowers the barrier to slip.", "method": "r²SCAN, with plane waves and PAW, in a fixed periodic cell of 120 sites, in which the faults lie 23 Å apart and the guest 9.8 Å from its images. The learned potential PET-MAD, which knows no charge, relaxed 15 starts, with the guest or its neighbours pushed off each site. r²SCAN relaxed every atom, from each ideal site, keeping each start's symmetry, with each atomic plane's centre held sideways. The plane waves faded out smoothly about a cutoff of 300 eV, with Gaussian smearing of 0.2 eV, and energies are taken to zero width. It was relaxed on 4×4×2 k-points, and its energy is on 10×10×3. The DFT code's search for lower electronic states ran on each final structure, on the coarser mesh, and included magnetic ones. PBEsol and RPBE repeated the main sites as single points on r²SCAN's structures, at 300 and 300 eV. The structures were scaled by 1.005 for PBEsol and 1.018 for RPBE, which brings the pure host to that functional's own volume. There is no spin–orbit coupling, and no vibration or temperature. Neighbours are listed out to 3.45 Å, or to 1.22 times the nearest one's distance if that is more.", "known_errors": "These segregation energies haven't been checked against measurements. Wider or longer cells, or denser k-meshes, moved the energies of ten substitutional solutes in nonmagnetic elemental metals by 0.005 eV (5%) on average, and at most by 0.02. Larger cells weren't tried in compounds. A search with three times the starts and no symmetry changed one of 13 cases drawn at random, none of them an interstitial, by over 0.01 eV. That was Ni in TiN, by 0.06, which can leave its site in several directions. A metal's expansion is an estimate, corrected by the finer mesh's stress and a guessed stiffness, and can differ by 0.05 Å from its relaxed structure's.", "segregation_energy_on_the_site_nearest_the_fault's_middle_eV": {"r2SCAN": -0.029, "PBEsol": 0.01, "RPBE": 0.013}, "agreement": "The methods disagree on the sign. They span 0.042, or 242% of their mean size.", "sites": [{"height_ang": -1.19, "segregation_energy_eV": {"r2SCAN": -0.029, "PBEsol": 0.01, "RPBE": 0.013}, "r2SCAN": {"without_the_guest": {"neighbours_ang": "2 Al at 2.783, 6 Al at 2.825, 3 Al at 2.832, 1 Al at 3.283"}, "neighbours_ang": "2 Al at 2.766, 4 Al at 2.821, 4 Al at 2.826, 1 Al at 2.831, 1 Al at 3.267", "move_off_the_site_ang": 0.01, "segregation_on_the_coarser_mesh_eV": -0.038}}, {"height_ang": -3.51, "segregation_energy_eV": {"r2SCAN": -0.009, "PBEsol": 0.004, "RPBE": 0.005}, "r2SCAN": {"without_the_guest": {"neighbours_ang": "9 Al at 2.824, 3 Al at 2.832"}, "neighbours_ang": "7 Al at 2.815, 5 Al at 2.820", "move_off_the_site_ang": 0.01, "segregation_on_the_coarser_mesh_eV": -0.024}}, {"height_ang": -5.82, "segregation_energy_eV": {"r2SCAN": 0.009}, "r2SCAN": {"without_the_guest": {"neighbours_ang": "12 Al at 2.825"}, "neighbours_ang": "12 Al at 2.816", "move_off_the_site_ang": 0.0, "segregation_on_the_coarser_mesh_eV": -0.017}}, {"height_ang": -8.12, "segregation_energy_eV": {"r2SCAN": -0.001}, "r2SCAN": {"without_the_guest": {"neighbours_ang": "12 Al at 2.826"}, "neighbours_ang": "12 Al at 2.816", "move_off_the_site_ang": 0.0, "segregation_on_the_coarser_mesh_eV": -0.004}}, {"height_ang": -10.43, "role": "the reference", "stands_at_eV": 0.0, "r2SCAN": {"without_the_guest": {"neighbours_ang": "12 Al at 2.826"}, "neighbours_ang": "12 Al at 2.814", "move_off_the_site_ang": 0.0}}], "change_in_the_fault's_energy_for_each_percent_of_those_sites_mJ_per_m2": {"about": "It's an estimate for dilute guests spread at random, with no segregation. One part sums the energies on the 6 atomic planes of Al nearest the fault, and is uncertain by about 0.7, from the reference alone. The other is from the fault's own stress, as each per cent changes the lattice by +0.002%, taken as alike along all axes.", "r2SCAN": -1.4, "its_parts": {"from_the_sites": -1.4, "from_the_lattice": 0.0}}, "relaxation_volume_at_the_reference_from_the_cell's_pressure_r2SCAN_ang3": 0.1, "clean_fault_r2SCAN": {"energy_mJ_per_m2": 218, "expansion_along_the_normal_ang": 0.09, "volume_for_each_site_ang3": 16.02}, "perfect_crystal_r2SCAN": {"space_group": "Fm-3m (225)", "unstrained_cell_to_which_the_indices_refer": {"a_ang": 3.995, "b_ang": 3.995, "c_ang": 3.995, "alpha": 90.0, "beta": 90.0, "gamma": 90.0}, "bulk_modulus_at_fixed_shape_and_sites_GPa": 92}, "structures_r2SCAN": {"about": "The atoms are those nearest the guest, in Å from it, with z along the fault's normal.", "cell_ang": [[8.475, -4.893, 0.0], [0.0, 9.786, 0.0], [-0.537, 1.321, 23.177]], "at_a_height_of_-1.19_ang": ["Li 0.000 0.000 0.000", "Al -0.541 1.323 2.368", "Al 0.875 -1.131 2.369", "Al 1.398 2.448 -0.008", "Al 2.819 -0.012 -0.008", "Al 1.413 -2.443 -0.011", "Al -1.408 2.446 -0.011", "Al 1.402 -0.812 -2.314", "Al -0.003 1.622 -2.314", "Al -1.419 -2.443 -0.012", "Al -2.826 -0.007 -0.012", "Al -1.410 -0.814 -2.316", "Al -1.947 -1.124 2.370", "Al 2.273 1.313 2.361", "Al 2.818 1.628 -2.321", "Al -0.003 -3.261 -2.323", "Al -2.826 1.629 -2.324", "Al -0.542 -3.573 2.376", "Al -3.366 1.318 2.376", "Al 0.874 3.772 2.379", "Al 3.703 -1.128 2.379", "Al -0.540 -0.312 4.696", "Al 2.288 -3.578 2.376", "Al -1.955 3.772 2.375", "Al 4.225 2.440 -0.015", "Al -0.004 -4.886 -0.009", "Al -4.233 2.441 -0.009", "Al 4.234 -0.816 -2.327", "Al 2.822 -3.263 -2.326", "Al -1.415 4.075 -2.327"], "at_the_reference": ["Li 0.000 0.000 0.000", "Al -1.406 0.812 2.296", "Al 1.407 0.812 2.297", "Al 0.000 -1.625 2.296", "Al 1.407 -0.812 -2.299", "Al 1.407 2.438 -0.001", "Al 2.815 0.000 -0.001", "Al -1.407 -2.438 0.000", "Al 1.407 -2.438 0.000", "Al -2.815 0.000 0.000", "Al -1.407 -0.812 -2.299", "Al -1.407 2.438 0.000", "Al 0.000 1.625 -2.299", "Al -2.826 -1.632 2.308", "Al 2.826 -1.632 2.308", "Al 0.000 3.265 2.307", "Al 0.000 -3.265 -2.310", "Al -2.827 1.632 -2.311", "Al 2.827 1.632 -2.311", "Al 2.823 3.262 2.307", "Al 1.414 -4.075 2.309", "Al 4.237 2.446 0.000", "Al 0.000 4.893 0.000", "Al -4.237 0.813 2.308", "Al -4.237 2.446 0.000", "Al -2.823 3.262 2.308", "Al 4.237 -0.813 -2.311", "Al -2.823 -3.262 -2.310", "Al -1.414 4.075 -2.311", "Al 2.823 -3.262 -2.311"]}, "run_times": ["r²SCAN relaxation of the perfect crystal, in the DFT code (1 atoms): 9 s on 8 vCPUs (AMD EPYC).", "r²SCAN single points of the perfect crystal, in the DFT code (10 atoms): 59 s on 8 vCPUs (AMD EPYC).", "r²SCAN relaxations and single points along a slip, in the DFT code, 2 runs (10 atoms): 62 to 598 s each on 16 vCPUs (AMD EPYC).", "a search of a guest's sites and forms on the learned potential PET-MAD (120 atoms): 48 s on 16 vCPUs (AMD EPYC).", "r²SCAN runs of the wide cell without a guest, in the DFT code, 2 runs (120 atoms): 150 to 200 s each on 16 vCPUs (AMD EPYC, Intel Xeon 6975P-C).", "r²SCAN relaxation and single point of a guest at one site, in the DFT code, 5 runs (120 atoms): 560 to 950 s each on 16 vCPUs (AMD EPYC 9755, Intel Xeon 6975P-C).", "PBEsol search for the perfect crystal's volume, in the DFT code (1 atoms): 4 s on 8 vCPUs (AMD EPYC).", "PBEsol single points on r²SCAN's structures, in the DFT code, 3 runs (120 atoms): 380 to 498 s each on 16 vCPUs (AMD EPYC 9755, Intel Xeon 6975P-C).", "RPBE search for the perfect crystal's volume, in the DFT code (1 atoms): 5 s on 8 vCPUs (AMD EPYC).", "RPBE single points on r²SCAN's structures, in the DFT code, 3 runs (120 atoms): 334 to 392 s each on 16 vCPUs (Intel Xeon 6975P-C)."]}